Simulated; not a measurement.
{"formula": "Be3P2", "space_group": "P4_2/nmc", "property": "lattice thermal conductivity", "of": {"temperature_K": 300}, "method": {"name": "the phonons' Boltzmann equation with three-phonon, four-phonon and isotope scattering, and wave-like tunnelling between branches, on forces from r²SCAN", "program": "The DFT code, phono3py 4.13 and FourPhonon 1.3, with our own scripts for the force constants", "known_error": "In our test of r²SCAN near 300 K on 44 crystals that are bonded in three dimensions, it lay typically 13% above single crystals' measured values and 50% above polycrystals', and one in ten was off by a factor of 2."}, "notes": ["The conductivity is a mean over directions, for the perfect lattice as it is at 0 K, whether or not that survives to this temperature.", "The force constants were fitted to the forces in 36 randomly displaced supercells, with Born charges found by perturbation theory with r²SCAN.", "The strongest bonds set the cubic forces' share, which says little of a loosely held atom.", "The carriers' medians are weighted by the heat that each mode carries, and that of the free path needn't be the product of the other two. These medians follow whichever modes still carry the heat, so more scattering can raise them.", "Branches are counted from the lowest at each wavevector.", "The phonons' mesh has 125 wavevectors, and a listed mode's share of the heat is that of all its equivalent wavevectors together. The modes nearest Γ also stand for the longer waves that the mesh misses, so their shares, and those of the lowest frequencies, depend on the mesh.", "Tunnelling between branches is in the conductivity, and is left out of the shares of the heat and of the medians.", "An element's sites are numbered in the order in which the structure lists them.", "Wavevectors q are in the reciprocal axes of the conventional cell.", "The remaining notes are on the crystal's structure and ground state.", "The gap in r²SCAN is typically 20 to 30% too narrow, by our tests."], "caution": "The crystal's structure or ground state is in some doubt; see the notes after the results.", "values": {"conductivity_W_per_m_K": 18, "conductivity_by_axis_W_per_m_K": {"a": 20, "b": 20, "c": 15}, "isotopically_pure_conductivity_W_per_m_K": 18, "conductivity_in_100_nm_grains_W_per_m_K": 11, "conductivity_by_axis_within_one_100_nm_grain_W_per_m_K": {"a": 12, "b": 12, "c": 8.6}, "frequency_below_which_heat_is_carried_in_100_nm_grains_cm-1": {"50%": 135, "90%": 228}, "percent_of_heat_by_the_lowest_three_branches_in_100_nm_grains": 39, "lattice_thermal_diffusivity_mm2_per_s": 7.5, "isochoric_heat_capacity_MJ_per_m3_K": 2.37, "heat_carriers": {"median_free_path_nm": 53, "median_speed_km_per_s": 4.7, "median_lifetime_ps": 9.9, "percent_of_heat_capacity_that_carries_half_the_heat": 1.1}, "frequency_below_which_heat_is_carried_cm-1": {"50%": 111, "90%": 210}, "percent_of_heat_by_frequency_cm-1": {"0 to 50": 9, "50 to 75": 14, "75 to 100": 19, "100 to 125": 19, "125 to 150": 14, "150 to 175": 7, "175 to 200": 6, "200 to 225": 6, "225 to 250": 4, "over 250": 4}, "percent_of_heat_by_branch": {"1": 25, "2": 18, "3": 13, "4": 6, "5": 3, "6": 2, "7 to 120": 32}, "modes_that_carry_the_most_heat": [{"branch": 1, "at": "q = (1/5, 0, 0)", "equivalent_wavevectors": 4, "frequency_cm-1": 45, "speed_km_per_s": 4.7, "lifetime_ps": 91, "percent_of_heat": 6.4}, {"branch": 3, "at": "q = (1/5, 0, 0)", "equivalent_wavevectors": 4, "frequency_cm-1": 88, "speed_km_per_s": 8.9, "lifetime_ps": 19, "percent_of_heat": 4.6}, {"branch": 2, "at": "q = (1/5, 0, 1/5)", "equivalent_wavevectors": 8, "frequency_cm-1": 60, "speed_km_per_s": 4.8, "lifetime_ps": 36, "percent_of_heat": 4.1}, {"branch": 4, "at": "q = (1/5, 0, 1/5)", "equivalent_wavevectors": 8, "frequency_cm-1": 109, "speed_km_per_s": 9.0, "lifetime_ps": 9.8, "percent_of_heat": 3.8}, {"branch": 1, "at": "q = (1/5, 0, 1/5)", "equivalent_wavevectors": 8, "frequency_cm-1": 58, "speed_km_per_s": 4.6, "lifetime_ps": 36, "percent_of_heat": 3.8}, {"branch": 1, "at": "q = (1/5, 1/5, 1/5)", "equivalent_wavevectors": 8, "frequency_cm-1": 77, "speed_km_per_s": 5.4, "lifetime_ps": 25, "percent_of_heat": 3.1}, {"branch": 3, "at": "q = (0, 0, 1/5)", "equivalent_wavevectors": 2, "frequency_cm-1": 56, "speed_km_per_s": 8.5, "lifetime_ps": 43, "percent_of_heat": 2.9}, {"branch": 2, "at": "q = (1/5, 0, 0)", "equivalent_wavevectors": 4, "frequency_cm-1": 58, "speed_km_per_s": 6.2, "lifetime_ps": 23, "percent_of_heat": 2.8}], "heat_capacity_weighted_anharmonic_linewidth_percent_of_frequency": 1.1, "cubic_forces_at_classical_thermal_displacements_percent_of_harmonic": 21, "four_phonon_percent_of_heat_carrying_phonons_scattering": 7, "tunnelling_percent_of_conductivity": 5}, "structure": {"origin_choice": 2, "cell": {"a": 7.184, "c": 10.239}, "sites": [["Be", "8g", 0.25, 0.0096, 0.1302], ["Be", "8g", 0.25, 0.5013, 0.3806], ["Be", "8g", 0.25, 0.5103, 0.8704], ["P", "4c", 0.75, 0.25, 0.5022], ["P", "4d", 0.25, 0.25, 0.4948], ["P", "8f", -0.0001, 1.0001, 0.25]], "relaxed_in": "r²SCAN", "starting_structure": "a guess, made by putting other elements into another crystal's structure, and relaxing or resizing it with learned potentials"}, "ground_state": {"method": "r²SCAN", "program": "dft", "energy_above_hull_meV_per_atom": 0, "magnetic_order": "none"}, "notes_on_the_results": {"notes": ["The conductivity would be 7% higher without four-phonon scattering, and unchanged in the relaxation-time approximation.", "Our own correction for the longest sound waves, which phono3py's mesh samples poorly, gives 15% of the conductivity.", "The grains' walls are taken to scatter every phonon. The conductivity in grains includes 0.95 W/(m K) of tunnelling, which was calculated again with the walls' scattering added to the modes' widths. The values by axis within one grain include tunnelling.", "Tunnelling isn't calculated again for the mean values without four-phonon scattering and with one isotope of each element, but is held at 0.97 W/(m K).", "By the fitted force constants, the lowest optical mode at Γ is 89 cm⁻¹, moving the atoms mostly perpendicular to c, with 77% of its kinetic energy on P (44% on P1 and 26% on P2) and 23% on Be (16% on Be2); and the lowest mode of the waves that double the cell, at Z, is 92 cm⁻¹, moving the atoms mostly perpendicular to c, with 68% of its kinetic energy on P (30% on P3 and 20% on P2) and 32% on Be (11% on Be3 and 11% on Be2). A mode can be low because its atoms are heavy, so these shares needn't show which atom is held most loosely.", "A separate calculation of its harmonic spectrum, by frozen waves, found no imaginary mode at its own wavevectors.", "The remaining notes are on the crystal's structure and ground state.", "Learned potentials relaxed some other structures of this formula and put them higher, and DFT didn't calculate them, so one may still be lower."]}, "run_times": {"this_property": ["Drawing of randomly displaced supercells: 6 s on 4 vCPUs (Intel Xeon).", "r²SCAN single point, 40 runs: from 7 s (120 atoms, 6 k-points) to 93 s (200 atoms, 12 k-points) on 16 vCPUs, summing to 16 min.", "r²SCAN DFPT permittivity and Born charges with their ground state (40 atoms, 75 k-points, further k-points of its own for the field's response): 77 s on 16 vCPUs (Intel Xeon).", "phono3py and FourPhonon, phonon Boltzmann transport with three-phonon scattering and randomly sampled four-phonon processes, after a fit of force constants to given forces (40 atoms, 125 three-phonon q-points): 4.9 min on 16 vCPUs (AMD EPYC).", "Together these used 5.8 vCPU-hours."]}}